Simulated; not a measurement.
{"material": "amorphous Al₃₄Sr₂₇Si₂₀Mg₁₉ oxide", "family": "silicate, aluminate and oxynitride glasses", "design": {"Al": 34, "Mg": 19, "Sr": 27, "La": 0, "Y": 0, "Sc": 0, "Ta": 0, "Ti": 0, "nitrogen": 0}, "nominal_atomic_percent": {"Al": 14.35, "Sr": 11.39, "Si": 8.44, "Mg": 8.02, "O": 57.81}, "method": "One small cell of this glass, which a learned potential quenched from the melt. r²SCAN in the DFT code relaxed the atoms without spin, in a cell whose volume the potential had set, and HSE06 was run on the result. A gap lies between a cell's highest filled and lowest empty levels at Γ, so tail and defect states count. The formation energy is from the elements' crystals and O₂ and N₂ molecules, with no correction. The quench is many orders of magnitude faster than any real melt's, and the glass has no hydrogen or pores, so a deposited film may be denser or lighter. This composition may crystallise or unmix when it is really melted.", "check_against_measurements": "None of these values has been checked against measurements.", "atoms_in_the_cell": {"Al": 12, "Mg": 6, "O": 48, "Si": 7, "Sr": 10}, "shows_crystalline_order": false, "formation_energy_ev_per_atom": -3.098, "r2scan_gap_ev": 3.549, "hse06_gap_ev": 4.588, "relaxation": {"converged": true, "steps": 5, "energy_change_ev": -0.097, "largest_force_left_ev_per_angstrom": 0.053}, "structure_from_the_learned_potential": {"cubic_cell_side_angstrom": 10.506, "positions_angstrom": {"Al": [[9.57, 1.867, 5.435], [5.765, 3.75, 7.943], [3.64, 6.238, 5.827], [7.357, 7.302, 4.022], [0.462, 7.174, 6.208], [1.088, 10.106, 6.721], [7.48, 2.946, 3.756], [6.46, 6.939, 7.037], [3.89, 1.281, 6.247], [10.167, 3.76, 2.918], [8.461, 1.946, 8.49], [0.21, 2.124, 0.406]], "Mg": [[7.884, 3.73, 0.534], [5.321, 3.904, 4.971], [5.598, 1.013, 8.4], [7.945, 7.156, 0.877], [8.369, 5.051, 6.285], [6.01, 5.859, 9.986]], "O": [[10.204, 7.745, 4.68], [4.513, 6.808, 9.028], [10.446, 0.367, 5.648], [6.03, 10.064, 9.647], [8.199, 1.468, 4.39], [8.684, 7.056, 2.727], [5.148, 0.103, 6.753], [0.039, 5.347, 3.558], [5.785, 6.744, 3.457], [9.239, 2.608, 9.972], [8.03, 5.516, 10.339], [5.773, 2.853, 3.283], [7.16, 8.227, 8.077], [7.322, 4.144, 4.966], [5.058, 2.803, 6.647], [5.392, 5.049, 1.298], [2.679, 10.197, 6.025], [4.932, 7.367, 6.267], [9.187, 2.605, 7.014], [2.107, 7.007, 5.73], [0.294, 8.59, 7.25], [3.281, 5.249, 7.265], [8.302, 0.134, 8.468], [6.666, 5.255, 7.61], [1.5, 2.445, 9.699], [2.225, 5.39, 9.687], [5.588, 0.342, 2.629], [1.321, 0.216, 8.379], [2.496, 2.174, 7.117], [7.253, 9.023, 4.1], [4.657, 4.276, 9.244], [8.326, 8.862, 10.466], [8.491, 3.411, 2.383], [0.124, 2.764, 4.315], [2.363, 8.564, 0.322], [0.609, 3.451, 1.497], [3.724, 0.98, 9.14], [6.818, 2.567, 8.77], [3.888, 1.45, 4.465], [0.024, 0.598, 1.223], [5.981, 7.512, 0.968], [0.814, 7.485, 2.185], [3.533, 1.84, 1.953], [3.486, 6.736, 1.992], [3.76, 4.941, 4.687], [10.237, 5.664, 6.833], [7.658, 6.87, 5.716], [2.871, 9.177, 2.811]], "Si": [[10.248, 6.91, 3.302], [5.156, 6.504, 1.976], [3.569, 5.492, 8.819], [2.382, 7.977, 1.837], [4.708, 1.637, 3.05], [7.424, 9.403, 9.21], [2.289, 1.528, 8.608]], "Sr": [[0.226, 9.317, 10.008], [4.214, 10.182, 0.734], [7.988, 10.418, 2.373], [3.09, 4.061, 1.075], [1.624, 4.181, 5.716], [4.757, 9.267, 4.538], [1.563, 0.68, 3.407], [10.427, 4.869, 9.195], [3.816, 8.911, 7.996], [8.503, 9.362, 6.106]]}}, "structure_relaxed_by_dft": {"cubic_cell_side_angstrom": 10.506, "positions_angstrom": {"Al": [[9.555, 1.869, 5.435], [5.771, 3.746, 7.956], [3.651, 6.23, 5.806], [7.351, 7.302, 4.021], [0.496, 7.171, 6.168], [1.064, 10.112, 6.73], [7.483, 2.946, 3.763], [6.437, 6.933, 7.045], [3.883, 1.27, 6.254], [10.158, 3.753, 2.9], [8.465, 1.936, 8.493], [0.226, 2.123, 0.412]], "Mg": [[7.925, 3.758, 0.522], [5.355, 3.9, 5.017], [5.558, 1.035, 8.409], [7.923, 7.168, 0.873], [8.399, 5.079, 6.281], [5.991, 5.855, 10.022]], "O": [[10.204, 7.748, 4.66], [4.55, 6.802, 9.012], [10.419, 0.362, 5.651], [6.032, 10.088, 9.657], [8.184, 1.458, 4.396], [8.677, 7.059, 2.715], [5.124, 0.087, 6.774], [0.018, 5.342, 3.537], [5.781, 6.739, 3.469], [9.251, 2.596, 9.974], [8.019, 5.533, 10.338], [5.767, 2.844, 3.329], [7.135, 8.235, 8.085], [7.367, 4.158, 4.96], [5.071, 2.779, 6.678], [5.377, 5.042, 1.315], [2.656, 10.219, 6.041], [4.924, 7.381, 6.259], [9.19, 2.599, 7.024], [2.126, 7.001, 5.648], [0.315, 8.573, 7.229], [3.272, 5.27, 7.259], [8.306, 0.126, 8.458], [6.665, 5.246, 7.588], [1.496, 2.491, 9.686], [2.251, 5.431, 9.697], [5.568, 0.339, 2.656], [1.248, 0.263, 8.385], [2.493, 2.193, 7.121], [7.257, 9.022, 4.099], [4.661, 4.281, 9.251], [8.331, 8.857, 10.45], [8.482, 3.367, 2.364], [0.106, 2.763, 4.305], [2.365, 8.554, 0.308], [0.596, 3.48, 1.471], [3.676, 0.963, 9.143], [6.82, 2.562, 8.803], [3.869, 1.442, 4.476], [0.074, 0.6, 1.228], [5.978, 7.488, 0.975], [0.816, 7.488, 2.172], [3.538, 1.851, 1.973], [3.492, 6.739, 1.985], [3.783, 4.908, 4.699], [10.285, 5.65, 6.802], [7.658, 6.892, 5.728], [2.878, 9.175, 2.792]], "Si": [[10.243, 6.909, 3.283], [5.16, 6.493, 1.991], [3.589, 5.503, 8.81], [2.391, 7.975, 1.821], [4.701, 1.642, 3.074], [7.419, 9.409, 9.208], [2.259, 1.547, 8.601]], "Sr": [[0.228, 9.312, 10.015], [4.199, 10.2, 0.749], [7.967, 10.436, 2.399], [3.093, 4.075, 1.076], [1.655, 4.163, 5.683], [4.75, 9.266, 4.539], [1.562, 0.624, 3.474], [0.019, 4.81, 9.131], [3.816, 8.896, 8.001], [8.479, 9.358, 6.11]]}}, "run_times": ["a learned potential's quench at 7 K/ps in LAMMPS, 4 melts to a run, 4 runs (403 atoms): 3,162 to 3,589 s each on 4 vCPUs (AMD EPYC, Intel Xeon).", "a learned potential's quench of 6 small cells in LAMMPS (81 atoms): 229 s on 4 vCPUs (AMD EPYC).", "r²SCAN relaxation, 6 runs (81 to 83 atoms): 19 to 75 s each on 16 vCPUs (AMD EPYC, Intel Xeon).", "r²SCAN single point, 6 runs (81 to 83 atoms): 5 to 15 s each on 16 vCPUs (AMD EPYC, Intel Xeon).", "HSE06 single point, 6 runs (81 to 83 atoms): 14 to 27 s each on 16 vCPUs (AMD EPYC, Intel Xeon)."]}